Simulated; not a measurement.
{"series": "Wet etching by HO₂⁻, as an oxidant, with 3 further water molecules: Si–H, with OH or SiH₃ on the centre", "what_changes": "the number of SiH₃ groups on the centre", "about": "These values are gathered from the members' own records, and the series may have further members that aren't given here. A pair of members is compared in the methods that have both. The methods disagree on it if two put it in opposite orders, each by more than any stated margin, and it's otherwise too close to tell if one is within that margin. Signs are counted likewise. A percentage is null where the mean size is within the margin. Agreement between methods doesn't show that they're right.", "quantities": [{"quantity": "the free-energy barrier at 25 °C, in kJ/mol, as the largest rise from the separate reactants, their complex or an intermediate", "methods_and_checks": ["Each cluster is a free molecule, whose name gives the bond that breaks after a dash, or as atoms 1 and 2 of its SMILES, and one step's rate isn't a film's etch rate. The functionals' values are def2-TZVPD single points by PySCF 2.15.1, in SMD water unless another continuum is named, on B3LYP-D4's structures, which a learned potential proposed, and with B3LYP-D4's vibrations. Any CCSD(T) is Psi4 1.11's DLPNO, with MP2's correction to the basis limit and ωB97M-V's solvation. The separate reactants are the cluster alone, and the etchant with its waters, each at 1 mol/L but for water, which is pure. Every method's barrier is along the path whose top is the lowest found by ωB97M-V, though it may start from a minimum beside that path, and every method's highest free energy is on that same path, which needn't be the lowest by the other methods. These calculations missed their check against measurements. ωB97M-V's barriers are 13 kJ/mol (17%) off on average for molecules in water, and order 49 of 53 clearly different pairs rightly, but its differences are about as far off as the measured ones are large. Against films' etch rates it's 27 kJ/mol (30%) off for Si, Ge and their compounds, and 44 (54%) too low for metals' oxides. It orders only 24 of 35 clear pairs of films rightly, and wrongly makes nitride faster than silica in dilute HF, and Ge slower than Si in H₂O₂.", "In our oxidations by peroxides, ωB97M-V is on average 14 kJ/mol (about 12% of the barrier) above CCSD(T) at 100 highest saddles whose O–O is over 1.7 Å, by up to 49, but on average level with it at 292 shorter ones. So a barrier with a long O–O is probably too high, and its choice between two mechanisms with unlike O–O lengths is unreliable.", "The products' complex is the lowest oxidised form that was found, which may lie further steps beyond the last saddle."], "members": [{"member": "Si(OH)₃–H", "note": "Oxidation in several steps.", "ωB97M-V": 69.1, "PBE0-D3(BJ)": 54.4, "r²SCAN-D4": 29.4, "LC-ωPBE-D3(BJ)": 93.9, "CCSD(T)": 54.6, "ωB97M-V in C-PCM": 62.7}, {"member": "Si(SiH₃)(OH)₂–H", "note": "Oxidation in several steps.", "ωB97M-V": 63.9, "PBE0-D3(BJ)": 53.7, "r²SCAN-D4": 32.7, "LC-ωPBE-D3(BJ)": 86.5, "CCSD(T)": 50.3, "ωB97M-V in C-PCM": 59.1}, {"member": "Si(SiH₃)₂(OH)–H", "note": "Oxidation in several steps.", "ωB97M-V": 62.5, "PBE0-D3(BJ)": 53.1, "r²SCAN-D4": 31.7, "LC-ωPBE-D3(BJ)": 87.2, "CCSD(T)": 52.2, "ωB97M-V in C-PCM": 58.6}, {"member": "Si(SiH₃)₃–H", "note": "Oxidation in several steps.", "ωB97M-V": 104.4, "PBE0-D3(BJ)": 89.0, "r²SCAN-D4": 57.5, "LC-ωPBE-D3(BJ)": 131.0, "CCSD(T)": 91.8, "ωB97M-V in C-PCM": 97.8}], "agreement": {"margin": 4.0, "all methods": {"on_each_member's_sign": {"agree": 4, "disagree": 0}, "on_each_pair's_order": {"agree": 3, "disagree": 0, "too_close_to_tell": 3}}, "PBE0-D3(BJ) against ωB97M-V": {"on_each_member's_sign": {"agree": 4, "disagree": 0}, "on_each_pair's_order": {"agree": 3, "disagree": 0, "too_close_to_tell": 3}, "mean_difference": -12.4, "mean_absolute_difference_as_percent_of_the_mean_size": 16.6, "mean_absolute_difference_in_changes_between_members_as_percent_of_their_mean_size": 17.2}, "r²SCAN-D4 against ωB97M-V": {"on_each_member's_sign": {"agree": 4, "disagree": 0}, "on_each_pair's_order": {"agree": 3, "disagree": 0, "too_close_to_tell": 3}, "mean_difference": -37.1, "mean_absolute_difference_as_percent_of_the_mean_size": 49.5, "mean_absolute_difference_in_changes_between_members_as_percent_of_their_mean_size": 43.4}, "LC-ωPBE-D3(BJ) against ωB97M-V": {"on_each_member's_sign": {"agree": 4, "disagree": 0}, "on_each_pair's_order": {"agree": 5, "disagree": 0, "too_close_to_tell": 1}, "mean_difference": 24.7, "mean_absolute_difference_as_percent_of_the_mean_size": 32.9, "mean_absolute_difference_in_changes_between_members_as_percent_of_their_mean_size": 9.2}, "CCSD(T) against ωB97M-V": {"on_each_member's_sign": {"agree": 4, "disagree": 0}, "on_each_pair's_order": {"agree": 4, "disagree": 0, "too_close_to_tell": 2}, "mean_difference": -12.8, "mean_absolute_difference_as_percent_of_the_mean_size": 17.0, "mean_absolute_difference_in_changes_between_members_as_percent_of_their_mean_size": 10.4}, "ωB97M-V in C-PCM against ωB97M-V": {"on_each_member's_sign": {"agree": 4, "disagree": 0}, "on_each_pair's_order": {"agree": 4, "disagree": 0, "too_close_to_tell": 2}, "mean_difference": -5.42, "mean_absolute_difference_as_percent_of_the_mean_size": 7.2, "mean_absolute_difference_in_changes_between_members_as_percent_of_their_mean_size": 7.4}}}, {"quantity": "the path's highest free energy above the separate reactants at 25 °C, in kJ/mol", "methods_and_checks": ["Each cluster is a free molecule, whose name gives the bond that breaks after a dash, or as atoms 1 and 2 of its SMILES, and one step's rate isn't a film's etch rate. The functionals' values are def2-TZVPD single points by PySCF 2.15.1, in SMD water unless another continuum is named, on B3LYP-D4's structures, which a learned potential proposed, and with B3LYP-D4's vibrations. Any CCSD(T) is Psi4 1.11's DLPNO, with MP2's correction to the basis limit and ωB97M-V's solvation. The separate reactants are the cluster alone, and the etchant with its waters, each at 1 mol/L but for water, which is pure. Every method's barrier is along the path whose top is the lowest found by ωB97M-V, though it may start from a minimum beside that path, and every method's highest free energy is on that same path, which needn't be the lowest by the other methods. These calculations missed their check against measurements. ωB97M-V's barriers are 13 kJ/mol (17%) off on average for molecules in water, and order 49 of 53 clearly different pairs rightly, but its differences are about as far off as the measured ones are large. Against films' etch rates it's 27 kJ/mol (30%) off for Si, Ge and their compounds, and 44 (54%) too low for metals' oxides. It orders only 24 of 35 clear pairs of films rightly, and wrongly makes nitride faster than silica in dilute HF, and Ge slower than Si in H₂O₂.", "In our oxidations by peroxides, ωB97M-V is on average 14 kJ/mol (about 12% of the barrier) above CCSD(T) at 100 highest saddles whose O–O is over 1.7 Å, by up to 49, but on average level with it at 292 shorter ones. So a barrier with a long O–O is probably too high, and its choice between two mechanisms with unlike O–O lengths is unreliable.", "The products' complex is the lowest oxidised form that was found, which may lie further steps beyond the last saddle."], "members": [{"member": "Si(OH)₃–H", "ωB97M-V": 69.1, "PBE0-D3(BJ)": 52.1, "r²SCAN-D4": 23.8, "LC-ωPBE-D3(BJ)": 93.9, "CCSD(T)": 54.6, "ωB97M-V in C-PCM": 59.3}, {"member": "Si(SiH₃)(OH)₂–H", "ωB97M-V": 61.4, "PBE0-D3(BJ)": 45.2, "r²SCAN-D4": 20.6, "LC-ωPBE-D3(BJ)": 86.5, "CCSD(T)": 49.0, "ωB97M-V in C-PCM": 50.0}, {"member": "Si(SiH₃)₂(OH)–H", "ωB97M-V": 62.5, "PBE0-D3(BJ)": 48.8, "r²SCAN-D4": 25.3, "LC-ωPBE-D3(BJ)": 87.2, "CCSD(T)": 52.0, "ωB97M-V in C-PCM": 53.5}, {"member": "Si(SiH₃)₃–H", "ωB97M-V": 104.4, "PBE0-D3(BJ)": 89.0, "r²SCAN-D4": 57.5, "LC-ωPBE-D3(BJ)": 131.0, "CCSD(T)": 91.8, "ωB97M-V in C-PCM": 97.8}], "agreement": {"margin": 4.0, "all methods": {"on_each_member's_sign": {"agree": 4, "disagree": 0}, "on_each_pair's_order": {"agree": 3, "disagree": 0, "too_close_to_tell": 3}}, "PBE0-D3(BJ) against ωB97M-V": {"on_each_member's_sign": {"agree": 4, "disagree": 0}, "on_each_pair's_order": {"agree": 4, "disagree": 0, "too_close_to_tell": 2}, "mean_difference": -15.6, "mean_absolute_difference_as_percent_of_the_mean_size": 20.9, "mean_absolute_difference_in_changes_between_members_as_percent_of_their_mean_size": 7.9}, "r²SCAN-D4 against ωB97M-V": {"on_each_member's_sign": {"agree": 4, "disagree": 0}, "on_each_pair's_order": {"agree": 3, "disagree": 0, "too_close_to_tell": 3}, "mean_difference": -42.5, "mean_absolute_difference_as_percent_of_the_mean_size": 57.2, "mean_absolute_difference_in_changes_between_members_as_percent_of_their_mean_size": 24.8}, "LC-ωPBE-D3(BJ) against ωB97M-V": {"on_each_member's_sign": {"agree": 4, "disagree": 0}, "on_each_pair's_order": {"agree": 5, "disagree": 0, "too_close_to_tell": 1}, "mean_difference": 25.3, "mean_absolute_difference_as_percent_of_the_mean_size": 34.0, "mean_absolute_difference_in_changes_between_members_as_percent_of_their_mean_size": 4.4}, "CCSD(T) against ωB97M-V": {"on_each_member's_sign": {"agree": 4, "disagree": 0}, "on_each_pair's_order": {"agree": 4, "disagree": 0, "too_close_to_tell": 2}, "mean_difference": -12.5, "mean_absolute_difference_as_percent_of_the_mean_size": 16.8, "mean_absolute_difference_in_changes_between_members_as_percent_of_their_mean_size": 9.0}, "ωB97M-V in C-PCM against ωB97M-V": {"on_each_member's_sign": {"agree": 4, "disagree": 0}, "on_each_pair's_order": {"agree": 5, "disagree": 0, "too_close_to_tell": 1}, "mean_difference": -9.2, "mean_absolute_difference_as_percent_of_the_mean_size": 12.4, "mean_absolute_difference_in_changes_between_members_as_percent_of_their_mean_size": 11.2}}}]}